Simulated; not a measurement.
{"property": "how strain changes a point defect's energies", "host": "zinc-blende GaAs", "formula": "GaAs", "defect": "a vacancy of As paired with an interstitial H", "symbol": "v_As–H_i", "method": "Plane-wave PAW DFT, in a supercell of 256 sites with one k-point away from Γ, Gaussian smearing of 0.01 eV and no symmetry, at 0 K and without vibrations, dispersion or spin–orbit coupling. Each charge starts from its own lowest site, structure and spin, which a search of many sites, rebonded shapes and random moves had found in r²SCAN and HSE06, without strain and with an older build. HSE06 relaxed the atoms to 0.005 eV/Å without strain, and to 0.01 at each strain of the series. DD-r²SCAN and r²SCAN each moved the atoms again, without strain. Each method has its own lattice and elastic constants, and its cutoff's middle is 510 eV in HSE06, 570 eV in DD-r²SCAN and 570 eV in r²SCAN. DD-r²SCAN is a dielectric-dependent global hybrid on r²SCAN, whose 8.6% of exact exchange is the inverse of r²SCAN's optical permittivity. G₀W₀ gives only the slope of the host's gap, on r²SCAN's orbitals and lattice and among 6×6×6 k-points, and warned that its gap or screening isn't converged. Each relaxed cell was searched for lower electronic states. A strained one starts from the unstrained structure and magnetic order, so another form may come lower under strain. Dipoles come from the stress less the perfect supercell's, averaged over the defect's own symmetry. Charged formation energies have Kumagai and Oba's correction, with r²SCAN's static permittivity and its slope in the strain. Their dipoles take the band edge's own slope, in place of the program's estimated offset.", "known_error": "Against measurements, and as a share of their mean size, HSE06 missed the volumes of 12 dopants in Si, Ge, GaAs and diamond by 20% on average, the pressure shifts of 16 levels in Si, Ge, GaAs and InP by 19%, and the traceless dipoles of 6 defects in Si and diamond by 26%, with every clear sign right. Most of those levels' shifts are largely the band's own. No other host was checked, and so no oxide or nitride.", "definitions": "Strain and stress are positive in tension. The conventional cell's a lies along x and its b in the plane of x and y, and tensors are listed as xx, yy, zz, yz, xz and xy. The elastic dipole is minus the formation energy's slope in the strain, with the atoms' chemical potentials fixed. The relaxation volume is that energy's slope in the pressure, where 1 Å³ is 6.24 meV/GPa. It's the crystal's change of volume at a fixed number of sites. An atom's listed neighbours are only its nearest, and may leave out bonds that are over about a tenth longer. So these volumes and the series leave out the new site that a vacancy's atom may take elsewhere, which its formation volume and enthalpy would include. A charged defect's values depend on where its electrons go, and have the Fermi level tied to the valence band's top unless they name the conduction band. Where a strain splits either edge, dipoles and slopes take its mean, while the series takes the highest valence state and the lowest conduction one. Under biaxial strain the crystal is a film on the named plane with a free face, and under uniaxial stress a bar along the named direction with free sides, both by linear elasticity. Slopes are for the printed orientation under each equivalent plane or direction. The series takes at each sign the one that lowers the energy most, as if the defect could turn. Each charge is oriented and turned by itself, so the difference of two charges' printed slopes needn't be a level's.", "notes": ["By the search it can also take the charge -2, at which it wasn't strained.", "At a biaxial strain of -2% in HSE06, the charge 0 may have changed its form, as an atom moved 0.69 Å and its energy is 46 meV lower than the stresses account for."], "host_crystal": {"space_group": "F-43m", "a_b_c_Å": {"HSE06": [5.683, 5.683, 5.683], "DD-r²SCAN": [5.658, 5.658, 5.658], "r²SCAN": [5.668, 5.668, 5.668]}, "volume_per_atom_Å3": {"HSE06": 22.95, "DD-r²SCAN": 22.64, "r²SCAN": 22.76}, "bulk_modulus_GPa": {"HSE06": 72, "DD-r²SCAN": 75, "r²SCAN": 72}, "elastic_constants_in_HSE06_GPa": {"C11": 117, "C12": 50, "C44": 60}, "band_gap_eV": {"HSE06": 1.29, "DD-r²SCAN": 1.4, "r²SCAN": 0.96}, "gap_under_pressure_meV_per_GPa": {"HSE06": 118.0, "DD-r²SCAN": 113.3, "r²SCAN": 110.7, "G₀W₀": 123.9}, "dipole_to_add_per_unit_charge_for_the_conduction_band_in_HSE06_eV": [8.5, 8.5, 8.5, 0.0, 0.0, 0.0]}, "states": [{"charge": 2, "net_spin_μB": 0, "structure_in_HSE06": {"point_group_within_0.04_Å": "3m", "in_words": "One H has 1 Ga at 1.61 Å, and lies 0.76 Å from a site of As, which in the perfect crystal has 4 neighbours at a mean 2.46 Å. The host's other largest moves are Ga by 0.48 Å, Ga by 0.48 Å and Ga by 0.48 Å.", "nearest_atoms_Å": ["H 0.00 0.00 0.00", "Ga -0.93 -0.93 0.93", "Ga 2.12 -1.27 -2.12", "Ga -1.28 2.13 -2.12", "Ga 2.12 2.13 1.28"]}, "Bader_charges_and_volumes_in_HSE06": "H -0.44 e and 15.1 Å³; the perfect host's As -0.81 e and 29.4 Å³; the perfect host's Ga +0.81 e and 16.5 Å³", "elastic_dipole_eV": {"HSE06": [5.8, 5.8, 5.8, 0.5, 0.5, -0.5], "DD-r²SCAN": [5.6, 5.6, 5.6, 0.5, 0.5, -0.5], "r²SCAN": [5.5, 5.5, 5.5, 0.4, 0.4, -0.4]}, "relaxation_volume_Å3": {"HSE06": 13.0, "DD-r²SCAN": 12.1, "r²SCAN": 12.1}, "relaxation_volume_with_the_Fermi_level_at_the_conduction_band_Å3": {"HSE06": 50.8, "DD-r²SCAN": 48.4, "r²SCAN": 47.6}, "slopes_of_the_formation_energy": {"meV_per_%_of_biaxial_strain": {"(0 0 1), (0 1 0), (1 0 0)": {"HSE06": -67, "DD-r²SCAN": -65, "r²SCAN": -63}}, "meV_per_%_of_strain_under_uniaxial_stress": {"[1 1 0], [1 0 -1], [0 1 -1]": {"HSE06": -28, "DD-r²SCAN": -27, "r²SCAN": -26}, "[1 -1 0], [0 1 1], [1 0 1]": {"HSE06": -38, "DD-r²SCAN": -37, "r²SCAN": -35}}}}, {"charge": 0, "net_spin_μB": 0, "structure_in_HSE06": {"point_group_within_0.04_Å": "m", "in_words": "One H has 1 Ga at 1.57 Å, and lies 1.03 Å from a site of As, which in the perfect crystal has 4 neighbours at a mean 2.46 Å. The host's other largest moves are Ga by 0.62 Å, Ga by 0.62 Å, Ga by 0.42 Å and As by 0.33 Å.", "nearest_atoms_Å": ["H 0.00 0.00 0.00", "Ga 1.00 0.70 1.00", "Ga -1.42 -2.35 0.55", "Ga 0.55 -2.35 -1.42", "Ga -2.06 0.83 -2.06", "As -3.02 -0.94 2.21"]}, "Bader_charges_and_volumes_in_HSE06": "H -0.43 e and 10.7 Å³", "elastic_dipole_eV": {"HSE06": [-7.0, 1.8, -7.0, 1.9, 6.0, 1.9], "DD-r²SCAN": [-7.5, 1.7, -7.5, 2.0, 5.8, 2.0], "r²SCAN": [-7.3, 1.5, -7.3, 2.0, 5.6, 2.0]}, "relaxation_volume_Å3": {"HSE06": -9.1, "DD-r²SCAN": -9.5, "r²SCAN": -9.7}, "slopes_of_the_formation_energy": {"meV_per_%_of_biaxial_strain": {"(0 0 1), (1 0 0)": {"HSE06": -7, "DD-r²SCAN": -7, "r²SCAN": -5}, "(0 1 0)": {"HSE06": 156, "DD-r²SCAN": 165, "r²SCAN": 160}}, "meV_per_%_of_strain_under_uniaxial_stress": {"[1 1 0], [0 1 1]": {"HSE06": -23, "DD-r²SCAN": -24, "r²SCAN": -23}, "[1 -1 0], [0 1 -1], [1 0 1]": {"HSE06": 16, "DD-r²SCAN": 19, "r²SCAN": 19}, "[1 0 -1]": {"HSE06": 137, "DD-r²SCAN": 141, "r²SCAN": 136}}}}], "levels": [{"transition": "(+2/0)", "above_the_valence_band_eV": {"HSE06": 0.6, "DD-r²SCAN": 0.54, "r²SCAN": 0.33}, "growth_of_its_distance_from_the_valence_band_meV_per_GPa": {"HSE06": -69, "DD-r²SCAN": -67, "r²SCAN": -68}, "growth_of_its_distance_from_the_conduction_band_meV_per_GPa": {"HSE06": 187, "DD-r²SCAN": 181, "r²SCAN": 179}}], "agreement_of_the_methods": "Each of the defect's volumes and slopes has 3 methods. Of the 12 that aren't close to zero, they agree on every sign, and their range is a median 6% of the largest size. They agree on the order of the charges' volumes.", "series_in_HSE06": {"hydrostatic_pressure": {"volume_change_%": [-1.5, 0.0, 1.5], "pressure_GPa": [1.12, 0.0, -1.04], "band_gap_eV": [1.413, 1.285, 1.158], "charge_+2": {"change_in_formation_energy_meV": [84, 0, -91], "the_same_at_the_conduction_band_meV": [340, 0, -345], "mean_distance_from_H_to_its_1_nearest_Ga_Å": [1.615, 1.612, 1.608]}, "charge_0": {"change_in_formation_energy_meV": [-70, 0, 53], "mean_distance_from_H_to_its_1_nearest_Ga_Å": [1.577, 1.574, 1.573]}, "(+2/0)_above_the_valence_band_eV": [0.526, 0.604, 0.676]}, "biaxial_strain_on_(0 0 1)_unless_another_is_named": {"strain_%": [-2.0, -1.0, 0.0, 1.0, 2.0], "stress_GPa": [-2.67, -1.29, 0.0, 1.2, 2.32], "volume_change_per_unit_strain": 1.15, "band_gap_eV": [1.393, 1.343, 1.285, 1.115, 0.947], "rise_of_the_valence_top_beyond_its_mean_slope_meV": [83, 39, 0, 72, 139], "what_spin–orbit_coupling_would_add_to_that_rise_meV": [1, 0, 0, -30, -49], "charge_+2": {"change_in_formation_energy_meV": [250, 134, 0, 66, 105], "the_same_at_the_conduction_band_meV": [466, 249, 0, -275, -572], "mean_distance_from_H_to_its_1_nearest_Ga_Å": [1.619, 1.615, 1.612, 1.609, 1.606]}, "charge_0": {"plane": ["(0 1 0)", "(0 1 0)", null, "(0 0 1)", "(0 0 1)"], "change_in_formation_energy_meV": [-473, -177, 0, -14, -42], "mean_distance_from_H_to_its_1_nearest_Ga_Å": [1.828, 1.59, 1.574, 1.575, 1.576]}, "(+2/0)_above_the_valence_band_eV": [0.242, 0.448, 0.604, 0.564, 0.53]}, "uniaxial_stress_along_[1 1 0]_unless_another_is_named": {"strain_%": [-1.0, 0.0, 1.0], "stress_GPa": [-1.25, 0.0, 1.19], "volume_change_per_unit_strain": 0.56, "band_gap_eV": [1.271, 1.285, 1.201], "rise_of_the_valence_top_beyond_its_mean_slope_meV": [60, 0, 34], "what_spin–orbit_coupling_would_add_to_that_rise_meV": [-25, 0, -7], "charge_+2": {"direction": ["[1 1 0]", null, "[1 -1 0]"], "change_in_formation_energy_meV": [141, 0, 25], "the_same_at_the_conduction_band_meV": [112, 0, -143], "mean_distance_from_H_to_its_1_nearest_Ga_Å": [1.614, 1.612, 1.611]}, "charge_0": {"direction": ["[1 0 -1]", null, "[1 1 0]"], "change_in_formation_energy_meV": [-143, 0, -27], "mean_distance_from_H_to_its_1_nearest_Ga_Å": [1.574, 1.574, 1.574]}, "(+2/0)_above_the_valence_band_eV": [0.462, 0.604, 0.578]}}, "run_times": ["HSE06 relaxation and search for lower states of the perfect supercell, in the DFT code (256 atoms): 126 s on one H200.", "HSE06 relaxation and search for lower states, in the DFT code, 3 runs (256 atoms): 132 to 137 s each on one H200.", "HSE06 relaxations and searches for lower states under strain of the perfect supercell, in the DFT code, 2 runs (256 atoms): 252 to 480 s each on one H100.", "HSE06 relaxations and searches for lower states under strain of the perfect supercell, in the DFT code, 4 runs (256 atoms): 241 to 459 s each on one H200.", "HSE06 relaxations and searches for lower states under strain, in the DFT code, 2 runs (256 atoms): 1,020 to 1,032 s each on one H200.", "DD-r²SCAN relaxation and search for lower states of the perfect supercell, in the DFT code (256 atoms): 180 s on one H100.", "DD-r²SCAN relaxation and search for lower states, in the DFT code, 2 runs (256 atoms): 179 to 191 s each on one H200.", "r²SCAN relaxation and search for lower states of the perfect supercell, in the DFT code (256 atoms): 332 s on 32 vCPUs (AMD EPYC).", "r²SCAN relaxation and search for lower states, in the DFT code, 2 runs (256 atoms): 735 to 741 s each on 32 vCPUs (AMD EPYC)."]}